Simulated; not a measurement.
{"material": "P4₂/mnm MgF₂(101) on P2₁/c La₂Si₂O₇(001)", "family": "junctions of semiconductors and insulators", "design": {"substrate": "La2Si2O7", "film": "MgF2", "fit": 1}, "method": "One abrupt interface between two stoichiometric slabs in vacuum, at 0 K, with the film strained to the substrate. Indices are on the axes of each space group's standard setting. Each crystal was relaxed beforehand in r²SCAN+rVV10 in VASP. The learned potential PET-MAD ranked its faces and endings, and with D3 chose the arrangement, and but for magnetic metals and some other magnets set the film's thinning and inner displacements and each slab's far face, which DFT holds as they are. r²SCAN+rVV10 in our DFT code (PAW, 480 eV, dipole correction) relaxed up to 6 Å on each side of the interface, and the same atoms of each slab alone, for up to three pairs of endings. The values are those of the pair with the highest work of separation less the cost of its two cuts, which is the potential's less what the bare slabs gain in DFT. Band edges are those of the unstrained bulk crystals in HSE06, plus any spin–orbit shift from r²SCAN in VASP, lined up by the atoms' potentials in each slab's middle, and followed to the interface along any field there.", "check_against_measurements": {"summary": "The valence offsets were compared with published measurements on 103 pairs, whatever face was measured, and the conduction offsets on 40, many of them derived from measured gaps. They were 0.91 and 0.93 eV off (root mean square). Half of the valence offsets were within 0.38 eV, but 19 missed by over 1 eV, and the worst by 3.9 eV. Sorted afterwards, those with a face that is said to be made neutral by a partly filled plane, or with a warning of a field, did no better than predicting no change, and those with a gap of over 6 eV were about 1.2 eV off. The work and the dipole are unchecked. About a fifth of the library was added after this comparison: most of its magnets, ordered alloys and semimetals, every crystal of over 24 atoms, and those with Pr, Nd or a noble gas.", "properties": {"valence offset": {"bar": "missed, with a mean error in a change of 0.92 eV, against a bar of 0.35 and 1.76 for predicting no change", "least_change_taken_as_resolved": "0.95 eV"}, "conduction offset": {"bar": "missed, with a mean error in a change of 0.70 eV, against a bar of 0.35 and 1.42 for predicting no change", "least_change_taken_as_resolved": "0.95 eV"}}}, "warnings": ["Only those faces of La₂Si₂O₇ that have small cells were tried, so it may have one of lower energy.", "Nothing tests how far the two crystals would react in time, or whether this interface could be grown. Other faces, endings or oxygen contents can give very different values."], "substrate": {"formula": "La2Si2O7", "space_group": "P2_1/c", "lattice_lengths_A": [5.424, 8.746, 14.177], "face": "(001)", "cells_in_the_ending": 1, "outer_planes_before_relaxing": "LaO₂, SiO at 0.9 Å, LaO₂ at 2.1 Å, O₂ at 2.4 Å", "on_the_relaxed_bare_face": "each element's outermost atom lies at a depth of 0.0 Å for O, 1.0 Å for La and 1.1 Å for Si", "hse06_gap_eV": 6.95, "r2scan_rvv10_gap_without_spin_orbit_coupling_eV": 5.57, "spin_orbit_coupling_included": true, "bare_ionisation_energy_eV": 7.47, "bare_electron_affinity_eV": 0.52}, "film": {"formula": "MgF2", "space_group": "P4_2/mnm", "lattice_lengths_A": [4.586, 4.586, 3.027], "face": "(101)", "cells_in_the_ending": 1, "outer_planes_before_relaxing": "F₂, Mg₂ at 0.8 Å, F₂ at 1.5 Å, F₂ at 2.5 Å", "on_the_relaxed_bare_face": "each element's outermost atom lies at a depth of 0.0 Å for F and 0.8 Å for Mg", "note": "The lattice lengths are the unstrained crystal's, and the bare levels the strained film's.", "hse06_gap_eV": 9.63, "r2scan_rvv10_gap_without_spin_orbit_coupling_eV": 8.14, "spin_orbit_coupling_included": false, "bare_ionisation_energy_eV": 10.82, "bare_electron_affinity_eV": 1.19}, "fit": "2 cells of MgF₂(101) on 1 of La₂Si₂O₇(001), with [10-1] along [100], in 47.4 Å² and 162 atoms; the film is strained by −1.3% and −4.7% in the plane and +2.6% along its normal", "values": {"valence_offset_eV": -2.38, "conduction_offset_eV": 0.31, "work_of_separation_J_per_m2": 1.17, "shortest_distance_across_A": 1.99, "interface_dipole_eV": 0.98, "alignment": "straddling (type I), with the lower conduction edge in La₂Si₂O₇ and the higher valence edge in La₂Si₂O₇"}, "standard_errors": {}, "definitions": {"valence_offset_eV": "The film's valence edge less the substrate's.", "conduction_offset_eV": "The film's conduction edge less the substrate's.", "work_of_separation_J_per_m2": "The energy to part the interface into two relaxed slabs, with the film still strained.", "shortest_distance_across_A": "The shortest distance between an atom of the substrate and one of the film.", "interface_dipole_eV": "How far joining raises the film's levels against the substrate's, from where a common vacuum level puts them."}, "search": ["the learned potential PET-MAD, with D3's dispersion, relaxed 32 placings of 2 pairs of endings, and has a work of separation of 1.22 J/m² for this one", "La₂Si₂O₇ ends, before relaxing and in one cell of its face, in LaO₂, SiO at 0.9 Å, LaO₂ at 2.1 Å, O₂ at 2.4 Å", "MgF₂ ends, before relaxing and in one cell of its face, in F₂, Mg₂ at 0.8 Å, F₂ at 1.5 Å, F₂ at 2.5 Å"], "other_endings": ["in the same DFT with La₂Si₂O₇ ending in LaO, O at 0.4 Å, SiO at 1.2 Å, LaO₂ at 2.4 Å, which ranks 0.28 J/m² behind: valence offset −2.39 eV, conduction offset +0.29 eV, dipole +1.93 eV and work of separation 1.00 J/m², with a bare ionisation energy of 6.51 eV for La₂Si₂O₇ and Mg–O nearest across (its joined cell's furthest atom, of O, moved 0.86 Å)"], "bonding": "shortest distance across 1.99 Å (Mg–O, the film's atom first); contacts within 1.17 times their covalent radii and 0.7 Å of both atoms' shortest: Mg–O 4.2 per nm² at 1.99–2.00 Å, F–La 4.2 per nm² at 2.42–2.54 Å", "structure": {"cell_A": [[5.424, 0.0, 0.0], [0.0, 8.746, 0.0], [0.0, 0.0, 53.76]], "symbols": "O O La Si O O La O O O Si Si O O O La O O Si La O O O O La Si O O La O O O Si Si O O O La O O Si La O O O O La Si O O La O O O Si Si O O O La O O Si La O O F F Mg Mg F F F F Mg Mg F F F F Mg Mg F F F F Mg Mg F F F F Mg Mg F F F F Mg Mg F F F F Mg Mg F F F F Mg Mg F F F F Mg Mg F F F F Mg Mg F F F F Mg Mg F F F F Mg Mg F F F F Mg Mg F F F F Mg Mg F F F F Mg Mg F F F F Mg Mg F F", "substrate_atoms": 66, "positions_from_the_learned_potential_A": [[0.54, 3.92, 7.14], [3.5, 3.25, 6.52], [1.68, 2.15, 7.06], [4.41, 4.22, 7.46], [4.05, 5.78, 7.5], [1.25, 6.98, 8.67], [4.32, 7.54, 8.75], [0.1, 1.23, 8.73], [4.15, 3.62, 9.01], [2.94, 1.24, 8.96], [4.28, 2.06, 9.43], [1.47, 6.64, 10.21], [2.85, 7.35, 10.71], [1.41, 5.08, 10.68], [0.22, 7.45, 10.94], [1.46, 0.93, 10.98], [4.53, 1.91, 11.02], [1.96, 2.87, 12.11], [1.58, 4.43, 12.17], [4.2, 7.08, 12.86], [2.81, 5.11, 12.99], [0.22, 4.67, 13.05], [2.73, 0.29, 13.15], [0.14, 0.74, 13.22], [4.17, 2.7, 13.34], [1.37, 0.06, 14.03], [0.98, 7.25, 14.09], [3.78, 6.43, 15.16], [1.49, 5.32, 15.21], [2.77, 3.1, 15.35], [1.54, 0.69, 15.52], [0.18, 3.02, 15.6], [1.55, 2.23, 16.03], [4.07, 6.52, 16.74], [0.01, 5.73, 17.16], [4.07, 8.06, 17.25], [2.84, 5.65, 17.42], [4.12, 3.43, 17.56], [1.83, 2.32, 17.61], [4.63, 1.5, 18.68], [4.24, 8.68, 18.74], [1.44, 6.04, 19.43], [0.05, 8.01, 19.55], [2.88, 8.45, 19.62], [5.39, 4.08, 19.72], [2.8, 3.64, 19.78], [1.41, 1.67, 19.91], [4.04, 4.3, 20.61], [3.66, 5.87, 20.66], [1.01, 6.62, 21.76], [4.16, 7.83, 21.76], [5.42, 1.33, 21.82], [4.17, 3.67, 22.11], [2.81, 1.35, 22.11], [4.18, 2.11, 22.59], [1.25, 6.68, 23.34], [2.73, 7.23, 23.73], [0.79, 5.34, 24.13], [0.14, 7.77, 23.9], [1.33, 1.19, 24.1], [4.47, 1.83, 24.13], [1.8, 3.09, 24.97], [1.24, 4.47, 25.5], [4.24, 6.44, 25.55], [2.3, 5.43, 26.27], [5.28, 4.5, 26.33], [4.12, 0.89, 47.24], [1.41, 0.34, 47.24], [5.29, 8.39, 46.41], [2.58, 1.58, 46.4], [0.98, 2.56, 45.68], [3.69, 3.04, 45.68], [2.49, 0.83, 44.59], [5.2, 0.39, 44.59], [3.64, 8.25, 43.83], [0.93, 1.73, 43.83], [4.8, 2.59, 43.01], [2.09, 3.01, 43.01], [0.88, 0.82, 42.04], [3.59, 0.4, 42.04], [2.03, 8.27, 41.23], [4.74, 1.71, 41.23], [3.19, 2.59, 40.41], [0.48, 3.01, 40.42], [4.66, 0.82, 39.45], [1.94, 0.4, 39.45], [0.39, 8.27, 38.63], [3.1, 1.71, 38.63], [1.54, 2.59, 37.82], [4.26, 3.01, 37.82], [3.01, 0.82, 36.85], [0.3, 0.4, 36.85], [4.17, 8.27, 36.04], [1.45, 1.71, 36.04], [5.32, 2.59, 35.23], [2.61, 3.01, 35.23], [1.37, 0.82, 34.26], [4.08, 0.4, 34.26], [2.52, 8.27, 33.45], [5.23, 1.71, 33.45], [3.7, 2.61, 32.65], [0.96, 3.03, 32.62], [5.17, 0.8, 31.68], [2.46, 0.4, 31.68], [0.92, 8.19, 30.92], [3.64, 1.73, 30.9], [2.08, 2.63, 30.15], [4.79, 3.01, 29.99], [3.52, 0.88, 29.14], [0.98, 0.37, 29.23], [4.8, 8.52, 28.35], [1.92, 1.81, 28.42], [0.24, 1.91, 27.48], [3.06, 2.9, 27.47], [4.12, 5.26, 47.24], [1.41, 4.72, 47.24], [5.29, 4.02, 46.41], [2.58, 5.95, 46.4], [0.98, 6.93, 45.68], [3.69, 7.42, 45.68], [2.49, 5.21, 44.59], [5.2, 4.77, 44.59], [3.64, 3.87, 43.83], [0.93, 6.1, 43.83], [4.8, 6.96, 43.01], [2.09, 7.39, 43.01], [0.88, 5.2, 42.04], [3.59, 4.78, 42.04], [2.03, 3.89, 41.23], [4.74, 6.08, 41.23], [3.19, 6.96, 40.41], [0.48, 7.38, 40.42], [4.66, 5.2, 39.45], [1.94, 4.78, 39.45], [0.39, 3.89, 38.63], [3.1, 6.08, 38.63], [1.54, 6.96, 37.82], [4.26, 7.38, 37.82], [3.01, 5.2, 36.85], [0.3, 4.78, 36.85], [4.17, 3.89, 36.04], [1.45, 6.08, 36.04], [5.32, 6.96, 35.23], [2.61, 7.38, 35.23], [1.37, 5.2, 34.26], [4.08, 4.78, 34.26], [2.52, 3.89, 33.45], [5.23, 6.08, 33.45], [3.7, 6.98, 32.59], [1.0, 7.34, 32.65], [5.17, 5.23, 31.62], [2.46, 4.8, 31.64], [0.89, 3.95, 30.81], [3.63, 6.06, 30.75], [2.05, 6.9, 29.96], [4.79, 7.4, 29.99], [3.64, 5.26, 28.84], [0.88, 4.68, 28.91], [4.69, 3.68, 28.04], [1.97, 6.13, 28.11], [0.46, 7.3, 27.28], [3.29, 7.71, 27.37]], "relaxed_positions_A": [[0.54, 3.92, 7.14], [3.5, 3.25, 6.52], [1.68, 2.15, 7.06], [4.41, 4.22, 7.46], [4.05, 5.78, 7.5], [1.25, 6.98, 8.67], [4.32, 7.54, 8.75], [0.1, 1.23, 8.73], [4.15, 3.62, 9.01], [2.94, 1.24, 8.96], [4.28, 2.06, 9.43], [1.47, 6.64, 10.21], [2.85, 7.35, 10.71], [1.41, 5.08, 10.68], [0.22, 7.45, 10.94], [1.46, 0.93, 10.98], [4.53, 1.91, 11.02], [1.96, 2.87, 12.11], [1.58, 4.43, 12.17], [4.2, 7.08, 12.86], [2.81, 5.11, 12.99], [0.22, 4.67, 13.05], [2.73, 0.29, 13.15], [0.14, 0.74, 13.22], [4.17, 2.7, 13.34], [1.37, 0.06, 14.03], [0.98, 7.25, 14.09], [3.78, 6.43, 15.16], [1.49, 5.32, 15.21], [2.77, 3.1, 15.35], [1.54, 0.69, 15.52], [0.18, 3.02, 15.6], [1.55, 2.23, 16.03], [4.07, 6.52, 16.74], [0.01, 5.73, 17.16], [4.07, 8.06, 17.25], [2.84, 5.65, 17.42], [4.12, 3.43, 17.56], [1.83, 2.32, 17.61], [4.63, 1.5, 18.68], [4.24, 8.68, 18.74], [1.44, 6.04, 19.43], [0.05, 8.01, 19.55], [2.88, 8.45, 19.62], [5.39, 4.08, 19.72], [2.8, 3.64, 19.78], [1.41, 1.67, 19.91], [4.04, 4.3, 20.61], [3.65, 5.87, 20.67], [0.99, 6.61, 21.78], [4.17, 7.83, 21.76], [5.41, 1.32, 21.83], [4.16, 3.68, 22.11], [2.8, 1.36, 22.12], [4.18, 2.12, 22.59], [1.26, 6.66, 23.36], [2.74, 7.21, 23.73], [0.83, 5.31, 24.15], [0.15, 7.75, 23.93], [1.32, 1.19, 24.08], [4.48, 1.85, 24.13], [1.8, 3.06, 25.06], [1.26, 4.46, 25.54], [4.25, 6.43, 25.58], [2.32, 5.42, 26.3], [5.29, 4.52, 26.37], [4.12, 0.9, 47.29], [1.4, 0.36, 47.29], [5.29, 8.4, 46.45], [2.58, 1.59, 46.45], [0.97, 2.57, 45.73], [3.69, 3.05, 45.73], [2.48, 0.85, 44.64], [5.2, 0.4, 44.64], [3.64, 8.26, 43.88], [0.92, 1.74, 43.88], [4.8, 2.6, 43.06], [2.08, 3.03, 43.06], [0.87, 0.84, 42.09], [3.58, 0.42, 42.08], [2.03, 8.28, 41.27], [4.74, 1.72, 41.27], [3.18, 2.6, 40.46], [0.47, 3.02, 40.46], [4.65, 0.84, 39.49], [1.94, 0.42, 39.49], [0.38, 8.28, 38.68], [3.09, 1.72, 38.68], [1.54, 2.6, 37.87], [4.25, 3.02, 37.87], [3.01, 0.84, 36.9], [0.29, 0.42, 36.9], [4.16, 8.28, 36.09], [1.45, 1.72, 36.09], [5.32, 2.6, 35.28], [2.61, 3.02, 35.28], [1.36, 0.84, 34.31], [4.07, 0.42, 34.31], [2.52, 8.28, 33.5], [5.23, 1.72, 33.5], [3.69, 2.62, 32.7], [0.95, 3.05, 32.67], [5.17, 0.8, 31.73], [2.45, 0.41, 31.73], [0.92, 8.2, 30.96], [3.63, 1.74, 30.95], [2.07, 2.64, 30.2], [4.79, 3.03, 30.04], [3.51, 0.89, 29.19], [0.97, 0.37, 29.28], [4.8, 8.54, 28.38], [1.91, 1.82, 28.47], [0.22, 1.9, 27.55], [3.04, 2.92, 27.54], [4.12, 5.27, 47.29], [1.4, 4.73, 47.29], [5.29, 4.03, 46.45], [2.58, 5.96, 46.45], [0.97, 6.94, 45.73], [3.69, 7.43, 45.73], [2.48, 5.22, 44.64], [5.2, 4.78, 44.64], [3.64, 3.89, 43.88], [0.92, 6.11, 43.88], [4.8, 6.97, 43.06], [2.08, 7.4, 43.06], [0.87, 5.21, 42.09], [3.58, 4.79, 42.08], [2.03, 3.91, 41.27], [4.74, 6.09, 41.27], [3.18, 6.98, 40.46], [0.47, 7.39, 40.46], [4.65, 5.21, 39.49], [1.94, 4.79, 39.49], [0.38, 3.91, 38.68], [3.09, 6.09, 38.68], [1.54, 6.98, 37.87], [4.25, 7.39, 37.87], [3.01, 5.21, 36.9], [0.29, 4.79, 36.9], [4.16, 3.91, 36.09], [1.45, 6.09, 36.09], [5.32, 6.98, 35.28], [2.61, 7.39, 35.28], [1.36, 5.21, 34.31], [4.07, 4.79, 34.31], [2.52, 3.91, 33.5], [5.23, 6.09, 33.5], [3.7, 6.99, 32.63], [1.0, 7.36, 32.71], [5.17, 5.25, 31.66], [2.46, 4.81, 31.69], [0.89, 3.97, 30.85], [3.63, 6.06, 30.78], [2.04, 6.9, 30.0], [4.78, 7.42, 30.03], [3.64, 5.28, 28.88], [0.89, 4.69, 28.95], [4.69, 3.69, 28.08], [1.96, 6.14, 28.14], [0.47, 7.33, 27.31], [3.29, 7.73, 27.38]], "largest_force_eV_per_A": 0.067}, "run_times": ["structure search with the learned potential PET-MAD and D3 (162 atoms): 444 s on 16 vCPUs (AMD EPYC).", "r²SCAN+rVV10 potentials and edges of a bulk crystal in our DFT code, 2 runs (6 to 44 atoms): 3 to 11 s each on 16 vCPUs (AMD EPYC).", "HSE06 band edges of a bulk crystal in our DFT code (44 atoms): 19 s on 60 vCPUs (AMD EPYC).", "HSE06 band edges of a bulk crystal in our DFT code (6 atoms): 5 s on 16 vCPUs (Intel Xeon).", "r²SCAN+rVV10 relaxation of a slab in our DFT code, 5 runs (66 to 162 atoms): 39 to 1,282 s each on 16 vCPUs (AMD EPYC, Intel Xeon).", "r²SCAN+rVV10 single point of a slab in our DFT code, 5 runs (66 to 162 atoms): 31 to 325 s each on 16 vCPUs (AMD EPYC)."]}